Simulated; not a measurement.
{"material": "I4₁/amd In₂S₃(001) on Cmc2₁ Bi₂GeO₅(100)", "family": "junctions of semiconductors and insulators", "design": {"substrate": "Bi2GeO5", "film": "In2S3", "fit": 1}, "method": "One abrupt interface between two stoichiometric slabs in vacuum, at 0 K, with the film strained to the substrate. Indices are on the axes of each space group's standard setting. Each crystal was relaxed beforehand in r²SCAN+rVV10 in VASP. The learned potential PET-MAD ranked its faces and endings, and with D3 chose the arrangement, and but for magnetic metals and some other magnets set the film's thinning and inner displacements and each slab's far face, which DFT holds as they are. r²SCAN+rVV10 in our DFT code (PAW, 480 eV, dipole correction) relaxed up to 6 Å on each side of the interface, and the same atoms of each slab alone, for up to three pairs of endings. The values are those of the pair with the highest work of separation less the cost of its two cuts, which is the potential's less what the bare slabs gain in DFT. Band edges are those of the unstrained bulk crystals in HSE06, plus any spin–orbit shift from r²SCAN in VASP, lined up by the atoms' potentials in each slab's middle, and followed to the interface along any field there.", "check_against_measurements": {"summary": "The valence offsets were compared with published measurements on 103 pairs, whatever face was measured, and the conduction offsets on 40, many of them derived from measured gaps. They were 0.91 and 0.93 eV off (root mean square). Half of the valence offsets were within 0.38 eV, but 19 missed by over 1 eV, and the worst by 3.9 eV. Sorted afterwards, those with a face that is said to be made neutral by a partly filled plane, or with a warning of a field, did no better than predicting no change, and those with a gap of over 6 eV were about 1.2 eV off. The work and the dipole are unchecked. About a fifth of the library was added after this comparison: most of its magnets, ordered alloys and semimetals, every crystal of over 24 atoms, and those with Pr, Nd or a noble gas.", "properties": {"valence offset": {"bar": "missed, with a mean error in a change of 0.92 eV, against a bar of 0.35 and 1.76 for predicting no change", "least_change_taken_as_resolved": "0.95 eV"}, "conduction offset": {"bar": "missed, with a mean error in a change of 0.70 eV, against a bar of 0.35 and 1.42 for predicting no change", "least_change_taken_as_resolved": "0.95 eV"}}}, "warnings": ["Only those faces of In₂S₃ that have small cells were tried, so it may have one of lower energy.", "Nothing tests how far the two crystals would react in time, or whether this interface could be grown. Other faces, endings or oxygen contents can give very different values."], "caution": "Some of these results are doubtful; see the notes after them.", "substrate": {"formula": "Bi2GeO5", "space_group": "Cmc2_1", "lattice_lengths_A": [15.671, 5.484, 5.356], "face": "(100)", "cells_in_the_ending": 1, "outer_planes_before_relaxing": "O₂, Bi₂ at 1.3 Å, O₂ at 2.4 Å (the cut goes through a plane of O₄, and leaves it partly filled, with O₂)", "on_the_relaxed_bare_face": "each element's outermost atom lies at a depth of 0.0 Å for O, 0.9 Å for Bi and 3.5 Å for Ge", "r2scan_rvv10_gap_without_spin_orbit_coupling_eV": 2.92, "spin_orbit_coupling_included": true, "bare_ionisation_energy_eV": 8.14}, "film": {"formula": "In2S3", "space_group": "I4_1/amd", "lattice_lengths_A": [7.643, 7.643, 32.488], "face": "(001)", "cells_in_the_ending": 1, "outer_planes_before_relaxing": "In₂S₄, In at 1.3 Å, In₂S₄ at 2.8 Å", "on_the_relaxed_bare_face": "each element's outermost atom lies at a depth of 0.0 Å for S and 0.5 Å for In", "note": "The lattice lengths are the unstrained crystal's, and the bare levels the strained film's.", "r2scan_rvv10_gap_without_spin_orbit_coupling_eV": 1.45, "spin_orbit_coupling_included": true, "bare_ionisation_energy_eV": 6.73}, "fit": "1 cell of In₂S₃(001) on 2 of Bi₂GeO₅(100), with [100] along [01-1], in 58.7 Å² and 156 atoms; the film is strained by +1.5% and −0.9% in the plane and −0.3% along its normal", "values": {"valence_offset_eV": 1.36, "work_of_separation_J_per_m2": 0.9, "shortest_distance_across_A": 2.19, "interface_dipole_eV": -0.05, "alignment": "straddling (type I), with the lower conduction edge in In₂S₃ and the higher valence edge in In₂S₃"}, "standard_errors": {}, "definitions": {"valence_offset_eV": "The film's valence edge less the substrate's.", "work_of_separation_J_per_m2": "The energy to part the interface into two relaxed slabs, with the film still strained.", "shortest_distance_across_A": "The shortest distance between an atom of the substrate and one of the film.", "interface_dipole_eV": "How far joining raises the film's levels against the substrate's, from where a common vacuum level puts them."}, "search": ["the learned potential PET-MAD, with D3's dispersion, relaxed 32 placings, and has a work of separation of 0.88 J/m² for this one", "Bi₂GeO₅ ends, before relaxing and in one cell of its face, in O₂, Bi₂ at 1.3 Å, O₂ at 2.4 Å (the cut goes through a plane of O₄, and leaves it partly filled, with O₂)", "In₂S₃ ends, before relaxing and in one cell of its face, in In₂S₄, In at 1.3 Å, In₂S₄ at 2.8 Å"], "bonding": "shortest distance across 2.19 Å (In–O, the film's atom first); contacts within 1.17 times their covalent radii and 0.7 Å of both atoms' shortest: In–O 3.4 per nm² at 2.19–2.20 Å, S–Bi 3.4 per nm² at 2.87–2.90 Å", "structure": {"cell_A": [[5.356, 5.484, 0.0], [-5.356, 5.484, 0.0], [0.0, 0.0, 60.48]], "symbols": "O O Bi Bi O O Ge Ge O O O O Bi Bi O O O O Bi Bi O O Ge Ge O O O O Bi Bi O O O O Bi Bi O O Ge Ge O O O O Bi Bi O O O O Bi Bi O O Ge Ge O O O O Bi Bi O O O O Bi Bi O O Ge Ge O O O O Bi Bi O O O O Bi Bi O O Ge Ge O O O O Bi Bi O O S S In In S S In S S In In S S In S S In In S S S S In In S S In S S In In S S In S S In In S S S S In In S S In S S In In S S In S S In In S S", "substrate_atoms": 96, "positions_from_the_learned_potential_A": [[1.81, 4.87, 6.98], [-0.87, 6.12, 6.98], [-0.03, 4.47, 7.87], [-2.71, 6.51, 7.87], [3.41, 5.01, 9.36], [-4.62, 5.96, 9.36], [0.23, 1.7, 10.48], [2.9, 3.8, 10.48], [-1.41, 7.83, 10.19], [1.27, 3.14, 10.19], [0.36, 1.16, 12.13], [3.04, 4.34, 12.12], [-2.66, 6.71, 13.12], [0.02, 4.26, 13.12], [-1.22, 5.54, 14.39], [1.46, 5.43, 14.39], [1.46, 2.69, 14.42], [-1.22, 8.28, 14.42], [0.02, 1.52, 15.69], [2.69, 3.97, 15.69], [-2.23, 7.29, 16.81], [0.45, 3.68, 16.81], [0.17, 4.46, 18.33], [-2.51, 6.51, 18.33], [3.81, 4.99, 18.33], [-4.22, 5.98, 18.33], [0.45, 3.68, 19.85], [-2.23, 7.29, 19.85], [2.69, 3.97, 20.96], [0.02, 1.52, 20.96], [-1.22, 8.28, 22.23], [1.46, 2.69, 22.23], [1.46, 5.43, 22.26], [-1.22, 5.54, 22.26], [0.02, 4.26, 23.53], [-2.66, 6.71, 23.53], [3.0, 4.23, 24.49], [0.35, 1.23, 24.53], [0.26, 1.71, 26.19], [2.94, 3.79, 26.17], [-1.38, 7.83, 26.54], [1.33, 3.12, 26.58], [-4.51, 5.93, 27.23], [3.54, 5.07, 27.16], [-2.74, 6.48, 28.7], [0.1, 4.44, 28.76], [-0.71, 6.29, 29.55], [2.03, 4.75, 29.48], [-3.55, 4.87, 6.98], [4.49, 6.12, 6.98], [-0.03, 9.95, 7.87], [2.65, 6.51, 7.87], [-1.94, 5.01, 9.36], [0.73, 5.96, 9.36], [0.23, 7.18, 10.48], [-2.45, 3.8, 10.48], [-1.41, 2.35, 10.19], [1.27, 8.62, 10.19], [0.36, 6.64, 12.13], [-2.32, 4.34, 12.12], [2.69, 6.71, 13.12], [0.02, 9.74, 13.12], [4.14, 5.54, 14.39], [-3.9, 5.43, 14.39], [1.46, 8.17, 14.42], [-1.22, 2.79, 14.42], [0.02, 7.0, 15.69], [-2.66, 3.97, 15.69], [3.13, 7.29, 16.81], [0.45, 9.16, 16.81], [0.17, 9.94, 18.33], [2.84, 6.51, 18.33], [-1.55, 4.99, 18.33], [1.13, 5.98, 18.33], [0.45, 9.16, 19.85], [3.13, 7.29, 19.85], [-2.66, 3.97, 20.96], [0.02, 7.0, 20.96], [-1.22, 2.79, 22.23], [1.46, 8.17, 22.23], [-3.9, 5.43, 22.26], [4.14, 5.54, 22.26], [0.02, 9.74, 23.53], [2.69, 6.71, 23.53], [-2.32, 4.3, 24.55], [0.35, 6.7, 24.52], [0.25, 7.18, 26.19], [-2.43, 3.8, 26.2], [-1.34, 2.4, 26.55], [1.31, 8.61, 26.52], [0.81, 5.93, 27.24], [-1.86, 5.04, 27.28], [2.68, 6.62, 28.82], [-0.15, 9.92, 28.73], [-0.73, 0.78, 29.5], [-3.43, 4.65, 29.54], [-3.1, 6.67, 53.5], [-0.7, 4.26, 53.5], [-0.57, 6.84, 52.94], [-3.23, 4.08, 52.94], [2.01, 6.96, 53.07], [-0.46, 9.45, 53.07], [0.78, 2.73, 52.18], [-0.5, 6.94, 50.42], [-3.3, 3.99, 50.42], [2.17, 6.77, 50.54], [-0.61, 9.64, 50.54], [-0.55, 1.32, 50.54], [2.11, 4.12, 50.54], [-1.9, 5.46, 49.05], [2.16, 6.77, 47.98], [-0.6, 9.64, 47.98], [-0.66, 1.23, 47.85], [2.21, 4.21, 47.85], [-3.35, 6.97, 47.72], [-0.45, 3.96, 47.72], [-0.45, 1.49, 45.24], [2.01, 3.96, 45.24], [-3.15, 6.71, 45.1], [-0.65, 4.22, 45.1], [-0.6, 6.77, 44.97], [-3.2, 4.16, 44.97], [3.46, 5.47, 43.9], [-3.22, 6.78, 42.45], [-0.58, 4.15, 42.45], [-0.56, 6.84, 42.43], [-3.24, 4.1, 42.43], [2.1, 6.89, 42.4], [-0.54, 9.52, 42.4], [0.78, 2.73, 40.96], [-0.52, 6.9, 39.89], [-3.28, 4.03, 39.88], [2.03, 6.96, 39.76], [-0.47, 9.45, 39.75], [-0.67, 1.22, 39.62], [2.23, 4.23, 39.62], [2.22, 6.7, 37.14], [-0.67, 9.72, 37.14], [-0.47, 1.47, 37.0], [2.02, 3.98, 37.0], [-3.28, 6.9, 36.87], [-0.52, 4.03, 36.87], [0.78, 8.21, 35.78], [-0.53, 1.36, 34.34], [2.09, 4.08, 34.34], [-3.21, 6.9, 34.36], [-0.57, 4.01, 34.34], [-0.58, 6.72, 34.34], [-3.21, 4.2, 34.33], [3.45, 5.47, 32.75], [-3.16, 6.86, 31.82], [-0.69, 4.09, 31.8], [-0.57, 6.67, 31.7], [-3.27, 4.3, 31.69], [2.0, 7.09, 31.55], [-0.48, 9.33, 31.55]], "relaxed_positions_A": [[1.81, 4.87, 6.98], [-0.87, 6.12, 6.98], [-0.03, 4.47, 7.87], [-2.71, 6.51, 7.87], [3.41, 5.01, 9.36], [-4.62, 5.96, 9.36], [0.23, 1.7, 10.48], [2.9, 3.8, 10.48], [-1.41, 7.83, 10.19], [1.27, 3.14, 10.19], [0.36, 1.16, 12.13], [3.04, 4.34, 12.12], [-2.66, 6.71, 13.12], [0.02, 4.26, 13.12], [-1.22, 5.54, 14.39], [1.46, 5.43, 14.39], [1.46, 2.69, 14.42], [-1.22, 8.28, 14.42], [0.02, 1.52, 15.69], [2.69, 3.97, 15.69], [-2.23, 7.29, 16.81], [0.45, 3.68, 16.81], [0.17, 4.46, 18.33], [-2.51, 6.51, 18.33], [3.81, 4.99, 18.33], [-4.22, 5.98, 18.33], [0.45, 3.68, 19.85], [-2.23, 7.29, 19.85], [2.69, 3.97, 20.96], [0.02, 1.52, 20.96], [-1.22, 8.28, 22.23], [1.46, 2.69, 22.23], [1.46, 5.43, 22.26], [-1.22, 5.54, 22.26], [0.02, 4.26, 23.53], [-2.66, 6.71, 23.53], [2.98, 4.24, 24.46], [0.32, 1.21, 24.49], [0.24, 1.69, 26.16], [2.92, 3.79, 26.14], [-1.4, 7.83, 26.49], [1.31, 3.11, 26.53], [-4.52, 5.9, 27.19], [3.51, 5.08, 27.12], [-2.77, 6.47, 28.68], [0.08, 4.44, 28.78], [-0.74, 6.29, 29.54], [2.02, 4.76, 29.45], [-3.55, 4.87, 6.98], [4.49, 6.12, 6.98], [-0.03, 9.95, 7.87], [2.65, 6.51, 7.87], [-1.94, 5.01, 9.36], [0.73, 5.96, 9.36], [0.23, 7.18, 10.48], [-2.45, 3.8, 10.48], [-1.41, 2.35, 10.19], [1.27, 8.62, 10.19], [0.36, 6.64, 12.13], [-2.32, 4.34, 12.12], [2.69, 6.71, 13.12], [0.02, 9.74, 13.12], [4.14, 5.54, 14.39], [-3.9, 5.43, 14.39], [1.46, 8.17, 14.42], [-1.22, 2.79, 14.42], [0.02, 7.0, 15.69], [-2.66, 3.97, 15.69], [3.13, 7.29, 16.81], [0.45, 9.16, 16.81], [0.17, 9.94, 18.33], [2.84, 6.51, 18.33], [-1.55, 4.99, 18.33], [1.13, 5.98, 18.33], [0.45, 9.16, 19.85], [3.13, 7.29, 19.85], [-2.66, 3.97, 20.96], [0.02, 7.0, 20.96], [-1.22, 2.79, 22.23], [1.46, 8.17, 22.23], [-3.9, 5.43, 22.26], [4.14, 5.54, 22.26], [0.02, 9.74, 23.53], [2.69, 6.71, 23.53], [-2.34, 4.32, 24.52], [0.33, 6.67, 24.5], [0.23, 7.16, 26.16], [-2.45, 3.8, 26.18], [-1.36, 2.39, 26.49], [1.29, 8.59, 26.47], [0.78, 5.92, 27.23], [-1.88, 5.03, 27.27], [2.67, 6.63, 28.78], [-0.18, 9.91, 28.72], [-0.73, 0.79, 29.45], [-3.46, 4.65, 29.52], [-3.12, 6.68, 53.51], [-0.72, 4.27, 53.51], [-0.6, 6.86, 52.95], [-3.25, 4.09, 52.95], [1.99, 6.97, 53.08], [-0.48, 9.47, 53.08], [0.75, 2.74, 52.19], [-0.52, 6.95, 50.43], [-3.32, 4.01, 50.43], [2.15, 6.78, 50.55], [-0.63, 9.65, 50.55], [-0.58, 1.33, 50.55], [2.09, 4.13, 50.55], [-1.92, 5.48, 49.06], [2.13, 6.78, 47.99], [-0.62, 9.65, 47.99], [-0.68, 1.25, 47.87], [2.19, 4.22, 47.86], [-3.37, 6.98, 47.73], [-0.48, 3.97, 47.73], [-0.47, 1.5, 45.25], [1.99, 3.97, 45.25], [-3.17, 6.72, 45.11], [-0.67, 4.23, 45.11], [-0.63, 6.79, 44.98], [-3.22, 4.17, 44.98], [3.43, 5.48, 43.91], [-3.24, 6.79, 42.46], [-0.6, 4.17, 42.47], [-0.58, 6.85, 42.44], [-3.26, 4.11, 42.44], [2.08, 6.91, 42.41], [-0.57, 9.53, 42.41], [0.76, 2.74, 40.97], [-0.54, 6.91, 39.9], [-3.3, 4.04, 39.9], [2.01, 6.97, 39.77], [-0.49, 9.47, 39.77], [-0.69, 1.23, 39.63], [2.2, 4.24, 39.63], [2.2, 6.71, 37.15], [-0.69, 9.73, 37.15], [-0.49, 1.48, 37.02], [2.0, 3.99, 37.01], [-3.3, 6.91, 36.88], [-0.54, 4.04, 36.88], [0.76, 8.22, 35.8], [-0.56, 1.38, 34.35], [2.07, 4.08, 34.34], [-3.24, 6.91, 34.36], [-0.59, 4.04, 34.35], [-0.6, 6.74, 34.33], [-3.23, 4.21, 34.33], [3.42, 5.49, 32.75], [-3.19, 6.85, 31.81], [-0.7, 4.12, 31.79], [-0.6, 6.7, 31.69], [-3.28, 4.29, 31.68], [1.98, 7.1, 31.53], [-0.51, 9.35, 31.54]], "largest_force_eV_per_A": 0.045}, "notes_on_the_results": {"known_limit": "Our DFT code often warns that a k-mesh, which is shifted off Γ, lacks the crystal's symmetry. For 107 bulk crystals with that warning, the HSE06 gaps were within 0.1 eV of VASP's. Its effect on the slabs is untested. ", "warnings": ["Bi₂GeO₅'s bare levels, and so the dipole, are those of its partly filled plane, and may be far from a real surface's. So may the line-up, where the crystals hardly bond.", "In the joined cell, through much of the slab of Bi₂GeO₅, some distances between neighbours have changed by about 0.4 Å beyond any strain, so it may no longer have the structure that is named."]}, "run_times": ["structure search with the learned potential PET-MAD and D3 (156 atoms): 396 s on 16 vCPUs (AMD EPYC).", "r²SCAN+rVV10 potentials and edges of a bulk crystal in our DFT code, 2 runs (16 to 40 atoms): 16 to 19 s each on 16 vCPUs (AMD EPYC).", "HSE06 band edges of a bulk crystal in our DFT code (16 atoms): 34 s on 16 vCPUs (Intel Xeon).", "HSE06 band edges of a bulk crystal in our DFT code (40 atoms): 16 s on 60 vCPUs (AMD EPYC).", "r²SCAN+rVV10 relaxation of a slab in our DFT code, 3 runs (60 to 156 atoms): 91 to 410 s each on 16 vCPUs (Intel Xeon).", "r²SCAN+rVV10 single point of a slab in our DFT code, 3 runs (60 to 156 atoms): 53 to 232 s each on 16 vCPUs (Intel Xeon)."]}